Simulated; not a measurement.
{"formula": "CsZnO", "space_group": "Immm", "property": "Bader charges", "method": {"name": "r²SCAN+rVV10, with Bader's analysis of the density", "program": "our DFT code", "known_error": "In our tests on over 100 crystals, our DFT code's and VASP's mean charges of an element differed by 0.01 e in the median, and by about 0.3 e at most, in perchlorates, where our DFT code's match a calculation with all the electrons."}, "notes": ["A Bader charge is not an oxidation state: in a salt it's usually smaller, and in an alloy it also counts how the atoms share the space.", "Our own script averages the atoms' charges, and gives any maximum of the density on a bond between two like atoms of a non-metal or metalloid to those atoms.", "The remaining notes are on the crystal's structure and ground state.", "The gap of an oxide of Zn, Cd, In or tetravalent Sn in r²SCAN+rVV10 is often half the real one."], "structure": {"cell": {"a": 4.98, "b": 5.81, "c": 11.146}, "sites": [["Cs", "4i", 0, 0, 0.2992], ["Zn", "4e", 0.236, 0, 0], ["O", "4j", 0.5, 0, 0.128]], "relaxed_in": "r²SCAN+rVV10", "starting_structure": "a guess, made by putting other elements into another crystal's structure, and relaxing or resizing it with learned potentials"}, "values": {"mean_charges_e": {"Cs": 0.8, "Zn": 0.53, "O": -1.33}, "mean_basin_volumes_Å3": {"Cs": 38.5, "Zn": 22.9, "O": 17.3}}, "ground_state": {"method": "r²SCAN+rVV10", "program": "our DFT code", "energy_above_hull_meV_per_atom": 33, "magnetic_order": "none"}, "notes_on_the_results": {"notes": ["The basins leave out 2% of the cell, where the density is under 0.001 electrons per bohr³."]}, "run_times": {"this_property": ["Our DFT code, r²SCAN+rVV10 single point with Bader charges (6 atoms, 240 k-points): 14 s on 4 vCPUs (AMD EPYC)."]}}